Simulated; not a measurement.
{"formula": "InZr2(PO4)3", "space_group": "R-3c", "property": "orbital make-up of the electronic states", "method": {"name": "r²SCAN, with Löwdin's projections of the states", "program": "our DFT code", "known_error": "In our tests on 61 crystals, our DFT code and VASP agreed within 0.05 eV on a centre and 1 point on a share nine times in ten, but another choice of orbitals often changes a share by 10 to 60% of itself, and typically moves a centre by 0.1 eV, or by 0.3 for an early metal's d and 0.7 for a metal's p."}, "notes": ["Our DFT code projects the states on free atoms' orbitals, made orthogonal by Löwdin's method, and our own script averages over energy, so counts and shares are approximate.", "A shell's centre is the mean energy of the middle 80% of its filled states, over all its element's atoms, and its marks are the means around their 10% and 90% points. Its count includes its share of the bonds, so a formally empty shell has one too.", "What a shell has below the lowest energy that is counted, as in the 2s bands of N, O and F, is left out, so its count can be short.", "Energies are from the valence-band top, and states are counted down to −12 eV, or −17 for In 5s. A shell may have gaps between its marks, so its centre is a mean and needn't be a level. Weight in a distant band can pull a mark far out, and the centre too.", "The shares of the highest filled and the lowest empty state are means over any states that are degenerate with them. Those within 0.3 eV can differ, since a flatter band nearby can outweigh that state.", "The rest of the states lies in shells that aren't named, such as most elements' outer s, or in no orbital, as between the atoms. Most metals' empty p shells aren't projected on, so their neighbours' counts and shares take in part of that weight.", "These states are calculated without spin–orbit coupling, which would split In 5p.", "The remaining notes are on the crystal's structure and ground state.", "The gap in r²SCAN is typically 20 to 30% too narrow, by our tests."], "values": {"filled_shells": {"In 5s": {"electrons_per_atom": 1.9, "centre_eV": -0.86, "lower_mark_eV": -4.2, "upper_mark_eV": 0.0}, "In 5p": {"electrons_per_atom": 0.4, "centre_eV": -3.52, "lower_mark_eV": -6.4, "upper_mark_eV": -1.7}, "Zr 4d": {"electrons_per_atom": 1.7, "centre_eV": -4.65, "lower_mark_eV": -8.0, "upper_mark_eV": -1.8}, "P 3p": {"electrons_per_atom": 1.0, "centre_eV": -5.76, "lower_mark_eV": -6.7, "upper_mark_eV": -3.2}, "O 2p": {"electrons_per_atom": 5.0, "centre_eV": -3.4, "lower_mark_eV": -6.8, "upper_mark_eV": -1.2}}, "shares_within_0.3_eV_of_the_valence_band_top_percent": {"In 5s": 65, "O 2p": 30, "Zr 4d": 1, "the rest": 3}, "shares_within_0.3_eV_of_the_conduction_band_bottom_percent": {"Zr 4d": 75, "O 2p": 9, "In 5p": 7, "P 3p": 4, "the rest": 5}, "shares_of_the_highest_filled_state_percent": {"In 5s": 64, "O 2p": 33, "Zr 4d": 1, "the rest": 3}, "shares_of_the_lowest_empty_state_percent": {"Zr 4d": 72, "In 5p": 13, "O 2p": 5, "P 3p": 5, "the rest": 5}}, "structure": {"cell": {"a": 8.738, "c": 24.357}, "sites": [["In", "6b", 0, 0, 0], ["Zr", "12c", 0, 0, 0.1506], ["P", "18e", 0.2858, 0, 0.25], ["O", "36f", 0.0261, 0.2005, 0.9019], ["O", "36f", 0.0491, 0.2122, 0.2002]], "relaxed_in": "r²SCAN", "starting_structure": "a guess, made by putting other elements into another crystal's structure, and relaxing or resizing it with learned potentials"}, "ground_state": {"method": "r²SCAN", "program": "our DFT code", "energy_above_hull_meV_per_atom": 0, "magnetic_order": "none"}, "run_times": {"this_property": ["Our DFT code, r²SCAN single point with density of states (36 atoms, 4×4×4 k-mesh, 8×8×8 k-mesh for the density of states): 46 s on 16 vCPUs (AMD EPYC)."]}}